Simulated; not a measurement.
{"subject": "Diffusion of Ag in place of Al, with one Al vacancy, along the Σ5 (310)[001] symmetric tilt boundary of IrAl (CsCl type)", "series": ["Vacancies, alone or with a guest, diffusing along the Σ5 (310)[001] symmetric tilt boundary of IrAl (CsCl type), in which the moving element changes", "Diffusion of Ag in place of Al, with one Al vacancy, along grain boundaries of IrAl (CsCl type), in which the boundary changes"], "method": "Plane-wave PAW r²SCAN, at a cutoff of 570 eV, with no spin–orbit coupling, zero-point energy, tunnelling or entropy. The periodic cell has 156 sites and one defect, 9.0 Å from its images. Its size is fixed, as are the atoms at its second boundary, 12.8 Å away. The perfect crystal's cell has 128 sites, and meshes that are about as dense. The perfect crystal's lowest form was also relaxed in r²SCAN in a cell of 432 sites. That changes its lowest energy by -0.26 eV in r²SCAN, and the segregation energies count from there. PBEsol and RPBE take r²SCAN's change. The perfect crystal's barriers are still the smaller cell's. A learned potential proposed the defect's forms and the hops between them, some of several atoms at once, within about 4.5 Å of the boundary. An optimiser of ours then relaxed on r²SCAN's forces the forms that might be lowest, and the forms and saddles of the lowest routes, aiming at 0.03 eV/Å, on 4 k-points and with a Gaussian smearing of 0.25 eV. Those runs had no spin. It passed by those of the host's hops that the potential, corrected by the case's DFT results, put about 0.3 eV or more under their route's top. Hops in which atoms pass from site to site in a ring round the cell, or that take an antisite about half its width from the rest of the defect, were left out. Each relaxed hop was traced from end to end, in steps that move no atom by more than about 1 Å, so a short one may have no points but its ends and its top. No frequencies were calculated. Each energy is a single point on 26 k-points, with a search for lower electronic states, extrapolated from a smearing of 0.15 eV. There the program solves a few k-points and interpolates to the rest, and the search's trials take a coarser mesh. The other methods are such single points on r²SCAN's deciding structures, on 26 k-points, scaled to their own volume of IrAl: PBEsol (330 eV, lengths × 0.9984) and RPBE (330 eV, lengths × 1.0128). Lengths, charges and moments are r²SCAN's. A route is a chain of hops that carries Ag on without end, at least partly along the named direction, and its migration barrier is its highest point over that defect's lowest form. A guest and its vacancy or extra atom travel together, within about half the cell's width, so routes on which they part are left out. Of the host's atoms only Al was sent from site to site, so forms and routes with antisites weren't sought, though any that turned up count. They could raise or lower the barrier. Each migration barrier counts from the lowest state in its own cell, so where the boundary binds the mover it can have a higher one than the crystal and still carry more.", "known_errors": "In random cases without a gap, a second search, twice as hard and on another potential, changed the easiest direction's value by 0.03 eV on average (2% of the mean value), and by over 0.1 eV in 4 of 32, and the other direction's by 0.02 eV on average (1% of the mean value), and by over 0.1 eV in 3 of 32. In tests, mostly of metals' grain boundaries, a new search in a cell of about twice the area changed the easiest direction's value by 0.15 eV on average (8% of the mean value), and by over 0.1 eV in 7 of 12, and the other direction's by 0.13 eV on average (6% of the mean value), and by over 0.1 eV in 3 of 11. One ordered boundary or interface at 0 K isn't a real one, which is more disordered and has many routes. Perfect IrAl is barely stable against vacancies, and in r²SCAN slightly unstable. ", "lab_check": "Too few measurements could be compared to pass or fail our migration barriers in conducting compounds. The mean error of r²SCAN was 1.56 eV for 3 loosely measured activation energies of guests in films of TiN (205% of their size, with all of ours too high). Such measurements disagree widely, and a film may have open gaps between its grains.", "clean_boundary": {"method": "r²SCAN", "crystal": "CsCl type", "sigma": 5, "disorientation_deg": 36.87, "energy_J_m2": 1.369, "excess_volume_A": 0.5, "work_of_separation_J_m2": 3.67, "roomiest_hole_radius_A": 2.25, "roomiest_hole_radius_in_the_bulk_A": 1.67, "repeat_in_coincidence_cells": 1, "found_by": "A search of 1,011 trials on interatomic potentials, ranked by the learned PET-MAD, varied the grains' slide, the boundary's number of atoms and its repeat, at the crystal's composition. r²SCAN relaxed the lowest candidates, and this is the lowest of those that ended soundly, or the simplest that ties with it."}, "doubts": ["Some of these results are doubtful; see the notes after them."], "in_the_perfect_crystal": [{"defect": "Ag in place of Al, with one Al vacancy", "searched": {"PET-MAD": {"starts": 20, "forms": 5, "paths": 4}, "r²SCAN": {"forms": 5, "paths": 1}}, "forms": [{"form": "A", "Ag": {"neighbours_A": {"Ir": [2.68, 2.68, 2.68, 2.68, 2.68, 2.68, 2.68, 2.68], "Al": [2.95, 2.95, 2.96, 2.97, 2.98, 2.98]}, "next_atom_beyond_those_A": 4.23, "Voronoi_volume_A3": 14.3, "from_the_nearest_Al_site_A": 0.01, "Bader_charge_e": 0.04}, "emptiest_Al_site_before_it_was_emptied": {"neighbours_A": {"Ir": [2.59, 2.59, 2.59, 2.59, 2.59, 2.59, 2.59, 2.59], "Al": [2.99, 2.99, 2.99, 2.99, 2.99, 2.99]}, "next_atom_beyond_those_A": 4.23, "Voronoi_volume_A3": 13.4}, "nearest_atom_to_that_site_now_A": 2.59, "Ag_to_that_A": 6.7, "over_the_lowest_form_eV": {"r²SCAN": 0.0}}, {"form": "B", "Ag": {"neighbours_A": {"Ir": [2.68, 2.68, 2.68, 2.69, 2.69, 2.69, 2.69, 2.69], "Al": [2.93, 2.93, 2.96, 2.96, 2.97, 2.97]}, "next_atom_beyond_those_A": 4.22, "Voronoi_volume_A3": 14.3, "from_the_nearest_Al_site_A": 0.01, "Bader_charge_e": 0.04}, "emptiest_Al_site_before_it_was_emptied": {"neighbours_A": {"Ir": [2.59, 2.59, 2.59, 2.59, 2.59, 2.59, 2.59, 2.59], "Al": [2.99, 2.99, 2.99, 2.99, 2.99, 2.99]}, "next_atom_beyond_those_A": 4.23, "Voronoi_volume_A3": 13.4}, "nearest_atom_to_that_site_now_A": 2.56, "Ag_to_that_A": 4.23, "over_the_lowest_form_eV": {"r²SCAN": 0.07}}, {"form": "C", "Ag": {"neighbours_A": {"Ir": [2.68, 2.68, 2.68, 2.68, 2.69, 2.69, 2.69, 2.69], "Al": [2.95, 2.95, 2.95, 2.97, 2.97, 2.97]}, "next_atom_beyond_those_A": 4.23, "Voronoi_volume_A3": 14.4, "from_the_nearest_Al_site_A": 0.01, "Bader_charge_e": 0.05}, "emptiest_Al_site_before_it_was_emptied": {"neighbours_A": {"Ir": [2.59, 2.59, 2.59, 2.59, 2.59, 2.59, 2.59, 2.59], "Al": [2.99, 2.99, 2.99, 2.99, 2.99, 2.99]}, "next_atom_beyond_those_A": 4.23, "Voronoi_volume_A3": 13.4}, "nearest_atom_to_that_site_now_A": 2.49, "Ag_to_that_A": 5.17, "over_the_lowest_form_eV": {"r²SCAN": 0.09}}, {"form": "D", "Ag": {"neighbours_A": {"Ir": [2.65, 2.65, 2.65, 2.65, 2.71, 2.71, 2.71, 2.71], "Al": [2.95, 2.95, 2.95, 2.95, 3.02]}, "next_atom_beyond_those_A": 4.15, "Voronoi_volume_A3": 14.7, "from_the_nearest_Al_site_A": 0.06, "Bader_charge_e": 0.04}, "emptiest_Al_site_before_it_was_emptied": {"neighbours_A": {"Ir": [2.59, 2.59, 2.59, 2.59, 2.59, 2.59, 2.59, 2.59], "Al": [2.99, 2.99, 2.99, 2.99, 2.99, 2.99]}, "next_atom_beyond_those_A": 4.23, "Voronoi_volume_A3": 13.4}, "nearest_atom_to_that_site_now_A": 2.6, "Ag_to_that_A": 2.93, "over_the_lowest_form_eV": {"r²SCAN": 0.25}}], "main_hops": [{"hop": 1, "between_forms": ["D", "D"], "atoms_that_move_A": [["Ag", 2.88]], "Ag_at_the_top": {"neighbours_A": {"Ir": [2.44, 2.44, 2.44, 2.44]}, "next_atom_beyond_those_A": 3.28, "Voronoi_volume_A3": 18.5, "Bader_charge_e": 0.08}, "top_over_its_two_ends_eV": {"r²SCAN": [2.56, 2.56]}, "top_over_the_lowest_form_eV": {"r²SCAN": 2.81}}], "lowest_route_in_any_direction": {"hops_in_a_repeat": 5, "repeat_A": 2.99, "highest_hop": 1, "migration_barrier_eV": {"r²SCAN": 2.81, "PBEsol": 2.81, "RPBE": 2.47}}}], "at_the_boundary": [{"defect": "Ag in place of Al, with one Al vacancy", "searched": {"PET-MAD": {"starts": 91, "forms": 101, "paths": 142}, "r²SCAN": {"forms": 21, "paths": 13}}, "forms": [{"form": "A", "Ag": {"height_A": 0.0, "neighbours_A": {"Al": [2.62, 3.22, 3.22, 3.23, 3.23], "Ir": [2.81, 2.81, 2.98, 2.98, 2.98, 2.99]}, "next_atom_beyond_those_A": 3.63, "Voronoi_volume_A3": 20.0, "from_the_nearest_Al_site_A": 1.34, "Bader_charge_e": 0.07}, "emptiest_Al_site_before_it_was_emptied": {"height_A": 1.3, "neighbours_A": {"Ir": [2.52, 2.52, 2.55, 2.55, 2.64, 2.64], "Al": [2.6, 2.88, 2.92, 2.99, 2.99, 3.11]}, "next_atom_beyond_those_A": 3.96, "Voronoi_volume_A3": 14.5}, "nearest_atom_to_that_site_now_A": 1.35, "Ag_to_that_A": 1.35, "over_the_lowest_form_eV": {"r²SCAN": 0.0}}, {"form": "B", "Ag": {"height_A": 1.03, "neighbours_A": {"Al": [2.36, 2.96, 2.97, 2.99, 2.99, 3.03], "Ir": [2.68, 2.69, 2.75, 2.76, 2.77, 2.78]}, "next_atom_beyond_those_A": 3.84, "Voronoi_volume_A3": 15.6, "from_the_nearest_Al_site_A": 0.27, "Bader_charge_e": -0.28}, "emptiest_Al_site_before_it_was_emptied": {"height_A": 1.3, "neighbours_A": {"Ir": [2.52, 2.52, 2.55, 2.55, 2.64, 2.64], "Al": [2.6, 2.88, 2.92, 2.99, 2.99, 3.11]}, "next_atom_beyond_those_A": 3.96, "Voronoi_volume_A3": 14.5}, "nearest_atom_to_that_site_now_A": 2.27, "Ag_to_that_A": 3.8, "over_the_lowest_form_eV": {"r²SCAN": 0.36}}, {"form": "C", "Ag": {"height_A": 1.83, "neighbours_A": {"Ir": [2.63, 2.63, 2.74, 2.74, 2.76, 2.76, 2.85, 2.85], "Al": [2.81, 2.92, 2.92, 3.26]}, "next_atom_beyond_those_A": 3.79, "Voronoi_volume_A3": 15.9, "from_the_nearest_Al_site_A": 0.13, "Bader_charge_e": 0.02}, "emptiest_Al_site_before_it_was_emptied": {"height_A": 3.09, "neighbours_A": {"Ir": [2.49, 2.49, 2.6, 2.6, 2.61, 2.61, 2.63, 2.63]}, "next_atom_beyond_those_A": 2.96, "Voronoi_volume_A3": 13.4}, "nearest_atom_to_that_site_now_A": 2.31, "Ag_to_that_A": 3.1, "over_the_lowest_form_eV": {"r²SCAN": 2.21}}, {"form": "D", "Ag": {"height_A": 3.14, "neighbours_A": {"Ir": [2.58, 2.58, 2.65, 2.65, 2.68, 2.68, 2.71, 2.71], "Al": [2.9, 2.92, 2.96, 2.97, 3.29]}, "next_atom_beyond_those_A": 4.18, "Voronoi_volume_A3": 14.4, "from_the_nearest_Al_site_A": 0.06, "Bader_charge_e": 0.05}, "emptiest_Al_site_before_it_was_emptied": {"height_A": 1.96, "neighbours_A": {"Ir": [2.53, 2.53, 2.66, 2.66, 2.7, 2.7, 2.72, 2.72], "Al": [2.92, 2.99, 2.99, 3.02, 3.18]}, "next_atom_beyond_those_A": 3.91, "Voronoi_volume_A3": 14.6}, "nearest_atom_to_that_site_now_A": 2.56, "Ag_to_that_A": 3.07, "over_the_lowest_form_eV": {"r²SCAN": 3.24}}], "main_hops": [{"hop": 1, "between_forms": ["B", "A"], "atoms_that_move_A": [["Al", 2.86], ["Ag", 1.07]], "Ag_at_the_top": {"height_A": 0.77, "neighbours_A": {"Al": [2.42, 2.79, 2.95, 3.14], "Ir": [2.66, 2.66, 2.8, 2.84, 2.85, 3.04]}, "next_atom_beyond_those_A": 3.26, "Voronoi_volume_A3": 16.9, "Bader_charge_e": -0.19}, "top_over_its_two_ends_eV": {"r²SCAN": [0.89, 1.26]}, "top_over_the_lowest_form_eV": {"r²SCAN": 1.26}}, {"hop": 2, "between_forms": ["one that isn't listed", "one that isn't listed"], "atoms_that_move_A": [["Al", 2.98]], "Al_at_the_top": {"height_A": 2.47, "neighbours_A": {"Ir": [2.3, 2.31, 2.35, 2.39]}, "next_atom_beyond_those_A": 3.17, "Voronoi_volume_A3": 18.5, "Bader_charge_e": 2.15}, "top_over_the_lowest_form_eV": {"r²SCAN": 5.18}}, {"hop": 3, "between_forms": ["C", "D"], "atoms_that_move_A": [["Ag", 3.15]], "Ag_at_the_top": {"height_A": 2.3, "neighbours_A": {"Ir": [2.45, 2.45, 2.56, 2.56]}, "next_atom_beyond_those_A": 3.26, "Voronoi_volume_A3": 20.4, "Bader_charge_e": 0.13}, "top_over_its_two_ends_eV": {"r²SCAN": [3.0, 1.97]}, "top_over_the_lowest_form_eV": {"r²SCAN": 5.21}}], "lowest_route_along_[001]": {"hops_in_a_repeat": 5, "repeat_A": {"[001]": 2.99, "[1-30]": 0.0}, "highest_hop": 1, "migration_barrier_eV": {"r²SCAN": 1.26, "PBEsol": 1.14, "RPBE": 1.14}}, "lowest_route_along_[1-30]": {"hops_in_a_repeat": 22, "repeat_A": {"[001]": 0.0, "[1-30]": 9.47}, "highest_hop": 3, "migration_barrier_eV": {"r²SCAN": 5.21, "PBEsol": 5.15, "RPBE": 4.72}}}], "result": {"in the perfect crystal": {"migration_barrier_eV": {"r²SCAN": 2.81, "PBEsol": 2.81, "RPBE": 2.47}}, "along [001]": {"migration_barrier_eV": {"r²SCAN": 1.26, "PBEsol": 1.14, "RPBE": 1.14}}, "along [1-30]": {"migration_barrier_eV": {"r²SCAN": 5.21, "PBEsol": 5.15, "RPBE": 4.72}}, "easiest_direction_less_the_perfect_crystal_eV": {"r²SCAN": -1.55, "PBEsol": -1.67, "RPBE": -1.33}, "with_the_segregation_energy_counted": {"about": "That difference plus the segregation energy is the change in the activation energy of the flux that this defect carries, while it's dilute and in equilibrium with the perfect crystal. A strongly bound one soon fills its sites, and then gains less. Another defect may carry more."}, "log10_rates": {"about": "The common logarithm of (kT/h) exp(−E/kT), per second, with that migration barrier as E. The prefactor is assumed, and entropies and correlation are left out, so it may be off by a few powers of ten. It's for a defect that is already there.", "at_100_C": {"easiest direction": {"r²SCAN": -4.1, "PBEsol": -2.5, "RPBE": -2.5, "spread": 1.6}, "perfect crystal": {"r²SCAN": -25.1, "PBEsol": -25.1, "RPBE": -20.5, "spread": 4.6}}, "at_400_C": {"easiest direction": {"r²SCAN": 3.7, "PBEsol": 4.6, "RPBE": 4.6, "spread": 0.9}, "perfect crystal": {"r²SCAN": -7.9, "PBEsol": -7.9, "RPBE": -5.3, "spread": 2.6}}}}, "structures": {"of": "Ag in place of Al, with one Al vacancy, at the boundary, relaxed in r²SCAN", "cell_A": [[8.9808, 0.0, 0.0], [0.0, 9.4666, 0.0], [0.0, 0.0, 25.6128]], "boundary_at_z_A": 12.81, "symbols": "Ir Ir Ir Ir Ir Ir Ir Ir Ir Al Al Al Al Al Al Al Al Al Al Al Al Al Al Al Ir Ir Ir Ir Ir Ir Ir Ir Ir Ir Ir Ir Ir Ir Ir Ir Ir Ir Ir Ir Ir Ir Ir Ir Ir Ir Ir Ir Ir Ir Ir Ir Ir Ir Ir Ir Ir Ir Ir Ir Ir Ir Ir Ir Ir Ir Ir Ir Ir Ir Ir Ir Ir Ir Ir Ir Ir Ir Ir Ir Ir Ir Ir Ir Ir Ir Ir Ir Ir Al Al Al Al Al Al Al Al Al Al Al Al Al Al Al Al Al Al Al Al Al Al Al Al Al Al Al Al Al Al Al Al Al Al Al Al Al Al Al Al Al Al Al Al Al Al Al Al Al Al Al Al Al Al Al Al Al Al Al Al Al Ag", "lowest_form_A": [[0.0, 9.08, 0.0], [0.0, 6.04, 1.29], [0.0, 6.04, 24.32], [2.99, 9.08, 0.0], [2.99, 6.04, 1.29], [2.99, 6.04, 24.32], [5.99, 9.08, 0.0], [5.99, 6.04, 1.29], [5.99, 6.04, 24.32], [1.5, 4.19, 0.0], [1.5, 1.36, 1.3], [1.5, 7.98, 1.96], [1.5, 7.98, 23.66], [1.5, 1.36, 24.31], [4.49, 4.19, 0.0], [4.49, 1.36, 1.3], [4.49, 7.98, 1.96], [4.49, 7.98, 23.66], [4.49, 1.36, 24.31], [7.48, 4.19, 0.0], [7.48, 1.36, 1.3], [7.48, 7.98, 1.96], [7.48, 7.98, 23.66], [7.48, 1.36, 24.31], [-0.0, 3.26, 2.1], [-0.0, 0.4, 3.09], [-0.0, 7.09, 4.06], [-0.0, 4.25, 5.01], [0.0, 1.41, 5.92], [0.01, 8.06, 6.92], [0.01, 5.24, 7.83], [0.0, 2.39, 8.77], [0.02, 9.06, 9.75], [-0.0, 6.18, 10.76], [-0.0, 3.38, 11.52], [-0.04, 0.63, 12.81], [-0.01, 3.38, 14.1], [-0.0, 6.18, 14.85], [0.02, 9.06, 15.86], [0.0, 2.39, 16.84], [0.01, 5.24, 17.78], [0.01, 8.06, 18.69], [0.0, 1.41, 19.69], [-0.0, 4.25, 20.6], [-0.0, 7.09, 21.56], [-0.0, 0.4, 22.52], [0.0, 3.26, 23.51], [2.99, 3.26, 2.1], [3.0, 0.4, 3.09], [3.0, 7.09, 4.06], [3.0, 4.25, 5.01], [3.0, 1.41, 5.92], [2.99, 8.06, 6.92], [2.99, 5.24, 7.83], [2.99, 2.39, 8.77], [2.98, 9.06, 9.75], [3.0, 6.18, 10.76], [3.0, 3.38, 11.52], [3.04, 0.63, 12.81], [3.0, 3.38, 14.1], [3.0, 6.18, 14.85], [2.97, 9.06, 15.86], [2.99, 2.39, 16.84], [2.99, 5.24, 17.78], [2.99, 8.06, 18.69], [2.99, 1.41, 19.69], [2.99, 4.25, 20.6], [3.0, 7.09, 21.56], [2.99, 0.4, 22.52], [2.99, 3.26, 23.51], [5.99, 3.26, 2.1], [5.99, 0.4, 3.09], [5.99, 7.1, 4.06], [5.99, 4.25, 5.01], [5.99, 1.41, 5.93], [5.99, 8.06, 6.94], [5.99, 5.23, 7.83], [5.99, 2.38, 8.78], [5.99, 9.06, 9.76], [5.99, 6.22, 10.76], [5.99, 3.42, 11.52], [5.99, 0.39, 12.81], [5.99, 3.42, 14.09], [5.99, 6.22, 14.86], [5.99, 9.06, 15.85], [5.99, 2.38, 16.84], [5.99, 5.23, 17.78], [5.99, 8.06, 18.67], [5.99, 1.41, 19.68], [5.99, 4.25, 20.6], [5.99, 7.1, 21.55], [5.99, 0.39, 22.52], [5.99, 3.26, 23.51], [1.5, 5.18, 3.1], [1.5, 2.36, 4.01], [1.5, 8.96, 5.0], [1.5, 6.17, 5.94], [1.5, 3.32, 6.91], [1.5, 0.51, 7.86], [1.5, 7.13, 8.92], [1.5, 4.3, 9.76], [1.5, 1.42, 10.86], [1.5, 5.13, 12.81], [1.5, 1.42, 14.75], [1.5, 4.3, 15.85], [1.5, 7.13, 16.69], [1.5, 0.51, 17.76], [1.5, 3.32, 18.7], [1.5, 6.17, 19.67], [1.5, 8.96, 20.61], [1.5, 2.36, 21.6], [1.5, 5.18, 22.51], [4.49, 5.18, 3.1], [4.49, 2.36, 4.02], [4.49, 8.96, 5.01], [4.49, 6.17, 5.94], [4.49, 3.31, 6.92], [4.47, 0.5, 7.88], [4.48, 7.11, 8.86], [4.48, 4.32, 9.76], [4.5, 1.47, 10.84], [4.43, 8.14, 11.52], [4.47, 5.25, 12.81], [4.43, 8.14, 14.09], [4.5, 1.47, 14.78], [4.48, 4.32, 15.86], [4.48, 7.11, 16.75], [4.47, 0.5, 17.73], [4.49, 3.31, 18.7], [4.49, 6.17, 19.67], [4.49, 8.96, 20.6], [4.49, 2.36, 21.6], [4.49, 5.18, 22.51], [7.48, 5.18, 3.1], [7.48, 2.36, 4.01], [7.48, 8.96, 5.01], [7.48, 6.17, 5.94], [7.49, 3.31, 6.92], [7.51, 0.5, 7.88], [7.5, 7.11, 8.86], [7.5, 4.32, 9.76], [7.48, 1.47, 10.84], [7.55, 8.14, 11.52], [7.5, 5.25, 12.81], [7.54, 8.14, 14.09], [7.48, 1.47, 14.78], [7.5, 4.32, 15.86], [7.5, 7.11, 16.75], [7.51, 0.5, 17.73], [7.49, 3.31, 18.7], [7.48, 6.17, 19.67], [7.48, 8.96, 20.6], [7.48, 2.36, 21.6], [7.48, 5.18, 22.51], [1.5, 7.75, 12.8]], "top_of_the_easiest_route_A": [[0.0, 9.08, 0.0], [0.0, 6.04, 1.29], [0.0, 6.04, 24.32], [2.99, 9.08, 0.0], [2.99, 6.04, 1.29], [2.99, 6.04, 24.32], [5.99, 9.08, 0.0], [5.99, 6.04, 1.29], [5.99, 6.04, 24.32], [1.5, 4.19, 0.0], [1.5, 1.36, 1.3], [1.5, 7.98, 1.96], [1.5, 7.98, 23.66], [1.5, 1.36, 24.31], [4.49, 4.19, 0.0], [4.49, 1.36, 1.3], [4.49, 7.98, 1.96], [4.49, 7.98, 23.66], [4.49, 1.36, 24.31], [7.48, 4.19, 0.0], [7.48, 1.36, 1.3], [7.48, 7.98, 1.96], [7.48, 7.98, 23.66], [7.48, 1.36, 24.31], [-0.0, 3.27, 2.1], [-0.0, 0.4, 3.09], [-0.0, 7.1, 4.05], [-0.01, 4.26, 5.0], [-0.0, 1.43, 5.91], [0.0, 8.07, 6.91], [-0.0, 5.25, 7.82], [-0.0, 2.41, 8.75], [-0.01, 9.09, 9.71], [-0.06, 6.17, 10.69], [-0.02, 3.41, 11.51], [-0.06, 0.76, 12.83], [0.0, 3.38, 14.1], [0.01, 6.19, 14.83], [0.02, 9.04, 15.85], [0.01, 2.37, 16.86], [0.01, 5.22, 17.79], [0.01, 8.04, 18.69], [0.0, 1.39, 19.69], [0.0, 4.23, 20.61], [0.0, 7.08, 21.56], [0.0, 0.39, 22.52], [0.0, 3.26, 23.52], [2.99, 3.27, 2.1], [2.99, 0.4, 3.09], [2.99, 7.1, 4.06], [2.99, 4.26, 5.0], [2.99, 1.43, 5.92], [2.98, 8.07, 6.92], [2.98, 5.26, 7.84], [2.98, 2.42, 8.77], [2.98, 9.09, 9.76], [3.02, 6.26, 10.81], [2.99, 3.44, 11.53], [3.03, 0.69, 12.74], [3.02, 3.33, 14.11], [3.03, 6.03, 15.0], [3.01, 9.04, 15.92], [3.01, 2.35, 16.86], [3.0, 5.2, 17.82], [3.0, 8.03, 18.7], [3.0, 1.39, 19.7], [3.0, 4.23, 20.62], [3.0, 7.08, 21.56], [3.0, 0.39, 22.53], [3.0, 3.26, 23.51], [5.98, 3.27, 2.1], [5.98, 0.4, 3.09], [5.98, 7.1, 4.06], [5.98, 4.26, 5.0], [5.98, 1.43, 5.92], [5.98, 8.08, 6.93], [5.97, 5.25, 7.83], [5.97, 2.41, 8.76], [5.98, 9.09, 9.73], [5.98, 6.25, 10.77], [5.97, 3.44, 11.52], [6.03, 0.55, 12.74], [6.0, 3.37, 14.09], [6.02, 6.16, 14.87], [5.98, 9.03, 15.85], [6.0, 2.37, 16.85], [6.0, 5.22, 17.8], [6.0, 8.04, 18.69], [6.0, 1.39, 19.69], [5.99, 4.23, 20.61], [5.99, 7.09, 21.56], [5.99, 0.39, 22.52], [5.99, 3.26, 23.52], [1.49, 5.19, 3.1], [1.49, 2.37, 4.01], [1.49, 8.97, 5.0], [1.49, 6.18, 5.94], [1.49, 3.34, 6.9], [1.5, 0.53, 7.85], [1.5, 7.15, 8.91], [1.5, 4.34, 9.76], [1.48, 1.48, 10.83], [1.5, 5.22, 12.85], [2.97, 7.95, 13.73], [1.51, 1.4, 14.78], [1.48, 4.25, 15.88], [1.5, 7.11, 16.71], [1.5, 0.48, 17.76], [1.51, 3.3, 18.71], [1.5, 6.15, 19.68], [1.5, 8.94, 20.6], [1.5, 2.35, 21.6], [1.5, 5.18, 22.52], [4.49, 5.19, 3.1], [4.49, 2.37, 4.01], [4.48, 8.97, 5.01], [4.48, 6.18, 5.94], [4.48, 3.34, 6.91], [4.46, 0.52, 7.87], [4.47, 7.14, 8.87], [4.46, 4.36, 9.76], [4.49, 1.52, 10.8], [4.57, 8.23, 11.62], [4.48, 5.27, 12.86], [4.52, 1.39, 14.75], [4.54, 4.23, 15.9], [4.52, 7.1, 16.73], [4.51, 0.48, 17.76], [4.5, 3.3, 18.71], [4.5, 6.15, 19.68], [4.5, 8.94, 20.6], [4.5, 2.35, 21.6], [4.49, 5.18, 22.52], [7.48, 5.19, 3.1], [7.48, 2.37, 4.01], [7.48, 8.97, 5.01], [7.48, 6.18, 5.94], [7.48, 3.34, 6.9], [7.49, 0.53, 7.85], [7.47, 7.13, 8.84], [7.47, 4.32, 9.74], [7.48, 1.52, 10.81], [7.49, 8.19, 11.51], [7.5, 5.26, 12.82], [7.48, 8.15, 14.09], [7.48, 1.46, 14.82], [7.5, 4.33, 15.84], [7.5, 7.1, 16.74], [7.5, 0.46, 17.71], [7.49, 3.3, 18.7], [7.49, 6.15, 19.68], [7.49, 8.95, 20.6], [7.49, 2.35, 21.6], [7.49, 5.18, 22.52], [1.25, 8.05, 12.03]]}, "notes_on_the_results": {"doubts": ["For Ag in place of Al, with one Al vacancy, at the boundary: its route along [1-30] passes a form with an atom on another element's site, and such routes weren't sought systematically."]}, "run_times": ["search for forms and paths on the learned potential PET-MAD (155 atoms): 1,467 s on 16 vCPUs (Intel Xeon).", "r²SCAN relaxations of forms, paths and saddles in the DFT code, 9 runs (155 atoms): 14 to 150 s each on one H100.", "force constants on the learned potential PET-MAD, from which DFT's optimiser starts, 8 runs (155 atoms): 38 to 157 s each on 8 vCPUs (AMD EPYC, Intel Xeon).", "search for forms and paths on the learned potential PET-MAD, 9 runs (127 to 155 atoms): 3 to 158 s each on 8 vCPUs (AMD EPYC, Intel Xeon).", "r²SCAN single point, with a search for lower electronic states, in the DFT code, 15 runs (127 to 432 atoms): 37 to 103 s each on one H100.", "PBEsol stresses of the perfect crystal, for its lattice, in the DFT code (2 atoms): 8 s on 16 vCPUs (AMD EPYC).", "PBEsol single point, with a search for lower electronic states, in the DFT code, 6 runs (127 to 155 atoms): 17 to 20 s each on one H100.", "RPBE stresses of the perfect crystal, for its lattice, in the DFT code (2 atoms): 8 s on 16 vCPUs (AMD EPYC).", "RPBE single point, with a search for lower electronic states, in the DFT code, 6 runs (127 to 155 atoms): 18 to 21 s each on one H100.", "r²SCAN single point, with a search for lower electronic states, in the DFT code, 2 runs (128 to 156 atoms): 322 to 903 s each on 16 vCPUs (AMD EPYC).", "PBEsol single point, with a search for lower electronic states, in the DFT code (156 atoms): 20 s on one H200.", "RPBE single point, with a search for lower electronic states, in the DFT code (156 atoms): 16 s on one H200.", "r²SCAN relaxations of forms, paths and saddles in the DFT code, 5 runs (127 atoms): 276 to 640 s each on 8 vCPUs (AMD EPYC 9755).", "PBEsol single point, with a search for lower electronic states, in the DFT code (128 atoms): 93 s on 16 vCPUs (AMD EPYC).", "RPBE single point, with a search for lower electronic states, in the DFT code (128 atoms): 83 s on 16 vCPUs (AMD EPYC).", "r²SCAN relaxation (127 atoms): 148 s on 8 vCPUs (AMD EPYC 9755).", "r²SCAN relaxation (431 atoms): 23 s on one H100."]}